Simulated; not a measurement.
{"formula": "La3(TeO6)(BO3)", "space_group": "P6_3", "property": "elastic stiffness", "method": {"name": "r²SCAN, from the stresses under strains of about 1% with the atoms relaxed, at 0 K", "program": "dft", "known_error": "In our tests of r²SCAN on semiconductors and insulators without moments, the bulk modulus was typically 6% from the measured one (167 crystals), and the shear modulus 4%, mostly too high (57)."}, "notes": ["The constants are the independent ones, in Voigt's notation, with x along a and y in the plane of a and b.", "The first three moduli are a polycrystal's, as Hill's means of Reuss's and Voigt's bounds, and they give the sound speeds and the Debye temperature. The hydrostatic bulk modulus is a single crystal's, in the limit of zero pressure. The minimum conductivity is Cahill's estimate of what vibrations alone would carry in the same solid fully disordered, at high temperature, and isn't the crystal's.", "An elastically stable crystal can still have unstable vibrations.", "The values leave out spin–orbit coupling.", "The remaining notes are on the crystal's structure and ground state.", "The gap in r²SCAN is typically 20 to 30% too narrow, by our tests."], "values": {"bulk_modulus_GPa": 112, "shear_modulus_GPa": 48.1, "young_modulus_GPa": 126, "poisson_ratio": 0.31, "elastically_stable": true, "elastic_constants_GPa": {"C11": 171, "C12": 80.0, "C13": 85.1, "C33": 169, "C44": 54.7}, "density_g_per_cm3": 5.91, "hydrostatic_bulk_modulus_GPa": 112, "bulk_modulus_bounds_GPa": [112, 112], "shear_modulus_bounds_GPa": [47.8, 48.4], "universal_anisotropy_index": 0.06, "bulk_over_shear_modulus": 2.34, "young_moduli_along_x_y_z_GPa": [118, 118, 111], "linear_compressibilities_along_x_y_z_per_TPa": [2.99, 2.99, 2.9], "longitudinal_sound_speed_km_per_s": 5.46, "transverse_sound_speed_km_per_s": 2.85, "mean_sound_speed_km_per_s": 3.19, "debye_temperature_K": 394, "minimum_lattice_thermal_conductivity_W_per_m_K": 1.1}, "structure": {"cell": {"a": 8.929, "c": 5.685}, "sites": [["La", "6c", 0.0729, 0.3523, 0], ["B", "2a", 0, 0, 0.334], ["Te", "2b", "1/3", "2/3", 0.4588], ["O", "6c", 0.0393, 0.1697, 0.3414], ["O", "6c", 0.1365, 0.605, 0.25], ["O", "6c", 0.2236, 0.7579, 0.6541]], "relaxed_in": "r²SCAN", "starting_structure": "a guess, made by putting other elements into another crystal's structure, and relaxing or resizing it with learned potentials"}, "ground_state": {"method": "r²SCAN", "program": "dft", "energy_above_hull_meV_per_atom": 0, "magnetic_order": "none"}, "run_times": {"this_property": ["r²SCAN relaxation in a fixed cell for the elastic constants, 5 runs (28 atoms, 80 k-points): from 13 s (1 step) to 1.7 min (6 steps) on 16 vCPUs (AMD EPYC), summing to 4.2 min."]}}